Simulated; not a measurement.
{"formula": "K2SnBr4", "space_group": "P2_12_12", "property": "effective masses", "method": {"name": "r²SCAN+rVV10 without spin–orbit coupling or phonons, as the bare bands' conductivity masses, averaged over each edge's carriers at 300 K", "program": "The DFT code and BoltzTraP2 26.3.1", "known_error": "In our tests against HSE06 with spin–orbit coupling, r²SCAN's mean masses were 8% off for the electrons of 12 semiconductors and 13% off for the holes of nine, which were mostly too light."}, "notes": ["A carrier's mass is the harmonic mean over directions.", "The distance to the next band is the least at one k-point, among the states within 0.1 eV of the edge.", "Spin–orbit coupling on its heavy atoms can change the masses markedly.", "Coordinates of k are in the reciprocal axes of the conventional cell.", "The remaining notes are on the crystal's structure and ground state.", "The gap of a halide in r²SCAN+rVV10 is typically 25 to 35% too narrow, by our tests."], "structure": {"cell": {"a": 8.145, "b": 13.077, "c": 4.55}, "sites": [["K", "4c", 0.0895, 0.3172, 0.0005], ["Sn", "2a", 0, 0, 0.5141], ["Br", "4c", 0.1322, 0.7913, 0.5027], ["Br", "4c", 0.2342, 0.0502, 0.9867]], "relaxed_in": "r²SCAN+rVV10", "starting_structure": "a guess, made by putting other elements into another crystal's structure, and relaxing or resizing it with learned potentials"}, "values": {"electron_mass_mₑ": 0.73, "electron_masses_by_direction_mₑ": {"along c": 0.31, "along a": 1.6, "along b": 3.3}, "electron_density_of_states_mass_mₑ": 1.6, "effective_density_of_conduction_states_at_300_K_per_cm3": 5.2e+19, "conduction_bottom_at": "zone-boundary point k = (0.5, 0.5, 0)", "distance_to_the_next_conduction_band_eV": 0.0, "hole_mass_mₑ": 1.3, "hole_masses_by_direction_mₑ": {"along b": 0.66, "along a": 2.3, "along c": 2.6}, "hole_density_of_states_mass_mₑ": 1.5, "effective_density_of_valence_states_at_300_K_per_cm3": 4.8e+19, "valence_top_at": "zone-boundary point k = (0, 0, 0.5)", "distance_to_the_next_valence_band_eV": 0.41}, "ground_state": {"method": "r²SCAN+rVV10", "program": "dft", "energy_above_hull_meV_per_atom": 11, "magnetic_order": "none"}, "notes_on_the_results": {"notes": ["Two bands meet at the conduction bottom, to within 5 meV.", "The remaining notes are on the crystal's structure and ground state.", "The crystal's relaxation began in space group P2 with 14 atoms in the primitive cell, and ended within 0.03 Å of the higher symmetry of space group P2_12_12."]}, "run_times": {"this_property": ["r²SCAN+rVV10 single point with band energies, 6 runs (14 atoms, 24 k-points): from 7 s (bands at 32 k-points) to 58 s (bands at 320 k-points) on 16 vCPUs, summing to 2.6 min.", "BoltzTraP2, band interpolation and Boltzmann transport (14 atoms, 4 bands, 664 irreducible k-points): 10 s on 4 vCPUs (AMD EPYC).", "Together these used 42 vCPU-minutes."]}}